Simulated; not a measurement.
{"formula": "Mo5Mn5Si6", "space_group": "Amm2", "property": "orbital make-up of the electronic states", "method": {"name": "r²SCAN, with Löwdin's projections of the states", "program": "our DFT code", "known_error": "In our tests on 61 crystals, our DFT code and VASP agreed within 0.05 eV on a centre and 1 point on a share nine times in ten, but another choice of orbitals often changes a share by 10 to 60% of itself, and typically moves a centre by 0.1 eV, or by 0.3 for an early metal's d and 0.7 for a metal's p."}, "notes": ["Our DFT code projects the states on free atoms' orbitals, made orthogonal by Löwdin's method, and our own script averages over energy, so counts and shares are approximate.", "A shell's centre is the mean energy of the middle 80% of its filled states, over all its element's atoms, and its marks are the means around their 10% and 90% points. Its count includes its share of the bonds, so a formally empty shell has one too.", "Energies are from the Fermi level, and states are counted down to −12 eV, or −17 for Mo 4d and Si 3p. A shell may have gaps between its marks, so its centre is a mean and needn't be a level. Weight in a distant band can pull a mark far out, and the centre too.", "Densities of states are of both spins, and are converged to about 5%, except beside narrow peaks and in dips. Those at the Fermi level are averaged over about 0.1 eV, so beside a steep edge they take in its tail.", "The rest of the states lies in shells that aren't named, such as most elements' outer s, or in no orbital, as between the atoms. Most metals' empty p shells aren't projected on, so their neighbours' counts and shares take in part of that weight.", "The remaining notes are on the crystal's structure and ground state.", "r²SCAN can give a metal moments that are too large, or that the real one lacks, and can choose the wrong order."], "values": {"filled_shells": {"Mo 4d": {"electrons_per_atom": 5.5, "centre_eV": -2.64, "lower_mark_eV": -6.0, "upper_mark_eV": -0.5}, "Mn 3d": {"electrons_per_atom": 5.9, "centre_eV": -2.56, "lower_mark_eV": -4.9, "upper_mark_eV": -0.8}, "Si 3p": {"electrons_per_atom": 2.9, "centre_eV": -4.31, "lower_mark_eV": -7.4, "upper_mark_eV": -1.8}}, "states_at_the_fermi_level_per_eV_per_atom": 0.52, "mean_states_per_eV_per_atom_in_ranges_from_the_fermi_level": {"−1.5 to 0 eV": 0.74, "−0.3 to 0 eV": 0.54, "0 to 0.3 eV": 0.5, "0 to 1.5 eV": 0.66}, "shares_at_the_fermi_level_percent": {"Mo 4d": 49, "Mn 3d": 36, "Si 3p": 8, "the rest": 7}, "states_at_the_fermi_level_per_eV_per_atom_of_its_element": {"Mo 4d": 0.82, "Mn 3d": 0.6, "Si 3p": 0.11}}, "structure": {"cell": {"a": 4.862, "b": 12.297, "c": 7.055}, "sites": [["Mo", "2a", 0, 0, 0], ["Mo", "4d", 0, 0.1219, 0.3712], ["Mo", "4e", 0.5, 0.1202, 0.1256], ["Mn", "2b", 0.5, 0, 0.4747], ["Mn", "8f", 0.2501, 0.1671, 0.7485], ["Si", "2a", 0, 0, 0.6483], ["Si", "2b", 0.5, 0, 0.8372], ["Si", "4d", 0, 0.2018, 0.046], ["Si", "4e", 0.5, 0.2001, 0.4513]], "relaxed_in": "r²SCAN", "starting_structure": "a guess, made by putting other elements into another crystal's structure, and relaxing or resizing it with learned potentials"}, "ground_state": {"method": "r²SCAN", "program": "our DFT code", "energy_above_hull_meV_per_atom": 3, "magnetic_order": "ferromagnetic"}, "notes_on_the_results": {"notes": ["Within 1.5 eV of the Fermi level the density of states, per eV and atom and averaged over about 0.1 eV, is highest (0.92) at the lower end of that range. Within 1.5 eV of the Fermi level it is lowest (0.50) at +0.20 eV."]}, "run_times": {"this_property": ["Our DFT code, r²SCAN single point with density of states (16 atoms, 252 k-points, 1,694-point k-mesh for the density of states, spin-polarised): 3.0 min on 16 vCPUs (AMD EPYC)."]}}